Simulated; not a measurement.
{"material": "Fm-3m ZrO₂(111) on P-3m1 La₂O₂S(0001)", "family": "junctions of semiconductors and insulators", "design": {"substrate": "La2O2S", "film": "ZrO2 Fm-3m", "fit": 1}, "method": "One abrupt interface between two stoichiometric slabs in vacuum, at 0 K, with the film strained to the substrate. Indices are on the axes of each space group's standard setting. Each crystal was relaxed beforehand in r²SCAN+rVV10 in VASP. The learned potential PET-MAD ranked its faces and endings, and with D3 chose the arrangement, and but for magnetic metals and some other magnets set the film's thinning and inner displacements and each slab's far face, which DFT holds as they are. r²SCAN+rVV10 in our DFT code (PAW, 480 eV, dipole correction) relaxed up to 6 Å on each side of the interface, and the same atoms of each slab alone, for up to three pairs of endings. The values are those of the pair with the highest work of separation less the cost of its two cuts, which is the potential's less what the bare slabs gain in DFT. Band edges are those of the unstrained bulk crystals in HSE06, plus any spin–orbit shift from r²SCAN in VASP, lined up by the atoms' potentials in each slab's middle, and followed to the interface along any field there.", "check_against_measurements": {"summary": "The valence offsets were compared with published measurements on 103 pairs, whatever face was measured, and the conduction offsets on 40, many of them derived from measured gaps. They were 0.91 and 0.93 eV off (root mean square). Half of the valence offsets were within 0.38 eV, but 19 missed by over 1 eV, and the worst by 3.9 eV. Sorted afterwards, those with a face that is said to be made neutral by a partly filled plane, or with a warning of a field, did no better than predicting no change, and those with a gap of over 6 eV were about 1.2 eV off. The work and the dipole are unchecked. About a fifth of the library was added after this comparison: most of its magnets, ordered alloys and semimetals, every crystal of over 24 atoms, and those with Pr, Nd or a noble gas.", "properties": {"valence offset": {"bar": "missed, with a mean error in a change of 0.92 eV, against a bar of 0.35 and 1.76 for predicting no change", "least_change_taken_as_resolved": "0.95 eV"}, "conduction offset": {"bar": "missed, with a mean error in a change of 0.70 eV, against a bar of 0.35 and 1.42 for predicting no change", "least_change_taken_as_resolved": "0.95 eV"}}}, "known_limit": "Our DFT code often warns that a k-mesh, which is shifted off Γ, lacks the crystal's symmetry. For 107 bulk crystals with that warning, the HSE06 gaps were within 0.1 eV of VASP's. Its effect on the slabs is untested.", "warnings": ["Nothing tests how far the two crystals would react in time, or whether this interface could be grown. Other faces, endings or oxygen contents can give very different values."], "substrate": {"formula": "La2O2S", "space_group": "P-3m1", "lattice_lengths_A": [4.042, 4.042, 6.931], "face": "(0001)", "cells_in_the_ending": 1, "outer_planes_before_relaxing": "O, La at 0.6 Å, S at 2.6 Å", "on_the_relaxed_bare_face": "each element's outermost atom lies at a depth of 0.0 Å for O, 0.6 Å for La and 2.5 Å for S", "hse06_gap_eV": 4.08, "r2scan_rvv10_gap_without_spin_orbit_coupling_eV": 3.34, "spin_orbit_coupling_included": true, "bare_ionisation_energy_eV": 5.58, "bare_electron_affinity_eV": 1.49}, "film": {"formula": "ZrO2", "space_group": "Fm-3m", "lattice_lengths_A": [5.081, 5.081, 5.081], "face": "(111)", "cells_in_the_ending": 1, "outer_planes_before_relaxing": "O, Zr at 0.7 Å, O at 1.5 Å, O at 2.9 Å", "on_the_relaxed_bare_face": "each element's outermost atom lies at a depth of 0.0 Å for O and 0.8 Å for Zr", "note": "The lattice lengths are the unstrained crystal's, and the bare levels the strained film's.", "hse06_gap_eV": 5.0, "r2scan_rvv10_gap_without_spin_orbit_coupling_eV": 3.89, "spin_orbit_coupling_included": true, "bare_ionisation_energy_eV": 8.04, "bare_electron_affinity_eV": 3.04}, "fit": "4 cells of ZrO₂(111) on 3 of La₂O₂S(0001), with [1-10] along [1-100], in 42.5 Å² and 129 atoms; the film is strained by −2.5% and −2.5% in the plane and +3.0% along its normal", "values": {"valence_offset_eV": -1.33, "conduction_offset_eV": -0.42, "work_of_separation_J_per_m2": 0.95, "shortest_distance_across_A": 2.06, "interface_dipole_eV": 1.13, "alignment": "staggered (type II), with the lower conduction edge in ZrO₂ and the higher valence edge in La₂O₂S"}, "standard_errors": {}, "definitions": {"valence_offset_eV": "The film's valence edge less the substrate's.", "conduction_offset_eV": "The film's conduction edge less the substrate's.", "work_of_separation_J_per_m2": "The energy to part the interface into two relaxed slabs, with the film still strained.", "shortest_distance_across_A": "The shortest distance between an atom of the substrate and one of the film.", "interface_dipole_eV": "How far joining raises the film's levels against the substrate's, from where a common vacuum level puts them."}, "search": ["the learned potential PET-MAD, with D3's dispersion, relaxed 32 placings, and has a work of separation of 1.06 J/m² for this one", "La₂O₂S ends, before relaxing and in one cell of its face, in O, La at 0.6 Å, S at 2.6 Å", "ZrO₂ ends, before relaxing and in one cell of its face, in O, Zr at 0.7 Å, O at 1.5 Å, O at 2.9 Å"], "other_endings": [], "bonding": "shortest distance across 2.06 Å (Zr–O, the film's atom first); contacts within 1.17 times their covalent radii and 0.7 Å of both atoms' shortest: Zr–O 2.4 per nm² at 2.06 Å, O–La 7.1 per nm² at 2.81–2.83 Å", "structure": {"cell_A": [[0.0, 7.002, 0.0], [-6.064, -3.501, 0.0], [0.0, 0.0, 56.0]], "symbols": "O La S La O O La S La O O La S La O O La S La O O La S La O O La S La O O La S La O O La S La O O La S La O O Zr O O Zr O O Zr O O Zr O O Zr O O Zr O O Zr O O Zr O O Zr O O Zr O O Zr O O Zr O O Zr O O Zr O O Zr O O Zr O O Zr O O Zr O O Zr O O Zr O O Zr O O Zr O O Zr O O Zr O O Zr O O Zr O O Zr O O Zr O", "substrate_atoms": 45, "positions_from_the_learned_potential_A": [[-4.05, 2.33, 7.57], [-2.03, 1.16, 8.14], [-4.05, 0.0, 10.1], [-4.05, 2.33, 12.06], [-2.02, 1.17, 12.69], [-4.04, 2.33, 14.47], [-2.02, 1.17, 15.11], [-4.04, -0.0, 17.05], [-4.04, 2.33, 18.99], [-2.02, 1.17, 19.63], [-4.04, 2.33, 21.41], [-2.02, 1.17, 22.06], [-4.04, -0.06, 23.96], [-4.09, 2.28, 25.95], [-2.02, 1.16, 26.26], [-0.01, 2.33, 7.57], [-4.05, -2.34, 8.14], [-0.0, 0.0, 10.1], [-0.01, 2.33, 12.06], [-4.04, -2.33, 12.69], [-0.0, 2.33, 14.47], [-4.04, -2.33, 15.11], [0.0, 0.0, 17.05], [-0.0, 2.33, 18.99], [-4.04, -2.33, 19.63], [-0.0, 2.33, 21.41], [-4.05, -2.33, 22.05], [-6.02, -3.46, 23.96], [-0.03, 2.4, 25.94], [-4.05, -2.33, 26.85], [-2.03, 5.83, 7.57], [-0.01, 4.66, 8.14], [-2.03, 3.5, 10.1], [-2.03, -1.17, 12.06], [-0.0, 4.67, 12.69], [-2.02, 5.83, 14.47], [-0.0, 4.67, 15.11], [-2.02, 3.5, 17.05], [-2.02, 5.83, 18.99], [-0.0, 4.67, 19.63], [-2.02, 5.83, 21.41], [-0.0, 4.67, 22.06], [-2.08, 3.53, 23.96], [-1.96, 5.83, 25.94], [-0.0, 4.67, 26.14], [-6.06, -2.33, 48.43], [-1.01, -0.58, 47.59], [-5.05, 2.92, 46.81], [-1.01, -0.58, 45.39], [-5.06, 2.93, 44.61], [-6.06, -2.33, 43.84], [-5.05, 2.92, 42.36], [-6.06, -2.33, 41.59], [-1.01, -0.58, 40.82], [-6.06, -2.33, 39.34], [-1.01, -0.58, 38.57], [-5.05, 2.92, 37.8], [-1.01, -0.58, 36.32], [-5.05, 2.92, 35.55], [-6.06, -2.33, 34.78], [-5.1, 2.84, 33.26], [-6.04, -2.33, 32.55], [-1.09, -0.46, 31.68], [-5.84, -2.36, 30.14], [-1.02, -0.59, 29.6], [-5.07, 2.7, 28.47], [-6.06, 1.17, 48.43], [-1.01, 2.92, 47.59], [-5.05, -0.58, 46.81], [-1.01, 2.93, 45.39], [-5.06, -0.58, 44.61], [-6.06, 1.18, 43.84], [-5.05, -0.58, 42.36], [-6.06, 1.17, 41.59], [-1.01, 2.92, 40.82], [-6.06, 1.17, 39.34], [-1.01, 2.92, 38.57], [-5.05, -0.58, 37.8], [-1.01, 2.92, 36.32], [-5.05, -0.58, 35.55], [-6.06, 1.17, 34.78], [-5.1, -0.49, 33.27], [-6.06, 1.17, 32.57], [-1.06, 2.79, 31.68], [-6.06, 1.17, 30.41], [-1.0, 2.92, 29.6], [-5.22, -0.45, 28.48], [-3.03, -0.58, 48.43], [-4.04, -2.33, 47.59], [-2.02, 4.67, 46.81], [-4.04, -2.33, 45.39], [-2.02, 4.68, 44.61], [-3.03, -0.58, 43.84], [-2.02, 4.68, 42.36], [-3.03, -0.58, 41.59], [-4.04, -2.33, 40.82], [-3.03, -0.58, 39.34], [-4.04, -2.33, 38.57], [-2.02, 4.68, 37.8], [-4.04, -2.33, 36.32], [-2.02, 4.68, 35.55], [-3.03, -0.58, 34.78], [-1.92, 4.67, 33.26], [-3.04, -0.59, 32.55], [-4.04, -2.32, 32.08], [-3.15, -0.76, 30.15], [-4.04, 4.67, 28.92], [-1.82, 4.76, 28.48], [-3.03, 2.92, 48.43], [-4.04, 1.17, 47.59], [-2.02, 1.17, 46.81], [-4.04, 1.17, 45.39], [-2.02, 1.17, 44.61], [-3.03, 2.93, 43.84], [-2.02, 1.17, 42.36], [-3.03, 2.92, 41.59], [-4.04, 1.17, 40.82], [-3.03, 2.92, 39.34], [-4.04, 1.17, 38.57], [-2.02, 1.17, 37.8], [-4.04, 1.17, 36.32], [-2.02, 1.17, 35.55], [-3.03, 2.92, 34.78], [-2.02, 1.18, 33.37], [-3.04, 2.94, 32.54], [-3.9, 1.18, 31.68], [-3.12, 3.12, 30.16], [-4.04, 1.18, 29.6], [-2.02, 1.17, 28.89]], "relaxed_positions_A": [[-4.05, 2.33, 7.57], [-2.03, 1.16, 8.14], [-4.05, 0.0, 10.1], [-4.05, 2.33, 12.06], [-2.02, 1.17, 12.69], [-4.04, 2.33, 14.47], [-2.02, 1.17, 15.11], [-4.04, 0.0, 17.05], [-4.04, 2.33, 18.99], [-2.02, 1.17, 19.63], [-4.04, 2.33, 21.41], [-2.02, 1.17, 22.04], [-4.03, -0.06, 23.98], [-4.08, 2.28, 25.92], [-2.02, 1.16, 26.29], [-0.01, 2.33, 7.57], [-4.05, -2.34, 8.14], [-0.0, 0.0, 10.1], [-0.01, 2.33, 12.06], [-4.04, -2.33, 12.69], [0.0, 2.33, 14.47], [-4.04, -2.33, 15.11], [0.0, 0.0, 17.05], [0.0, 2.33, 18.99], [-4.04, -2.33, 19.63], [0.0, 2.33, 21.41], [-4.04, -2.33, 22.04], [-6.02, -3.46, 23.98], [-0.03, 2.39, 25.91], [-4.04, -2.33, 26.86], [-2.03, 5.83, 7.57], [-0.01, 4.66, 8.14], [-2.03, 3.5, 10.1], [-2.03, -1.17, 12.06], [0.0, 4.67, 12.69], [-2.02, 5.83, 14.47], [0.0, 4.67, 15.11], [-2.02, 3.5, 17.05], [-2.02, 5.83, 18.99], [0.0, 4.67, 19.63], [-2.02, 5.83, 21.41], [-0.0, 4.67, 22.04], [-2.08, 3.52, 23.98], [-1.96, 5.83, 25.91], [-0.0, 4.67, 26.16], [-6.06, -2.33, 48.45], [-1.01, -0.58, 47.61], [-5.05, 2.92, 46.83], [-1.01, -0.58, 45.41], [-5.06, 2.92, 44.63], [-6.06, -2.33, 43.86], [-5.05, 2.92, 42.39], [-6.06, -2.33, 41.61], [-1.01, -0.58, 40.84], [-6.06, -2.33, 39.37], [-1.01, -0.58, 38.59], [-5.05, 2.92, 37.82], [-1.01, -0.58, 36.34], [-5.05, 2.92, 35.57], [-6.06, -2.33, 34.8], [-5.1, 2.83, 33.29], [-6.04, -2.33, 32.54], [-1.08, -0.46, 31.7], [-5.84, -2.35, 30.19], [-1.01, -0.59, 29.61], [-5.07, 2.71, 28.51], [-6.06, 1.17, 48.45], [-1.01, 2.92, 47.61], [-5.05, -0.58, 46.83], [-1.01, 2.92, 45.41], [-5.06, -0.58, 44.63], [-6.06, 1.17, 43.86], [-5.05, -0.58, 42.39], [-6.06, 1.17, 41.61], [-1.01, 2.92, 40.84], [-6.06, 1.17, 39.37], [-1.01, 2.92, 38.59], [-5.05, -0.58, 37.82], [-1.01, 2.92, 36.34], [-5.05, -0.58, 35.57], [-6.06, 1.17, 34.8], [-5.1, -0.49, 33.29], [-6.06, 1.17, 32.57], [-1.07, 2.8, 31.69], [-6.06, 1.17, 30.44], [-1.0, 2.92, 29.61], [-5.21, -0.45, 28.52], [-3.03, -0.58, 48.45], [-4.04, -2.33, 47.61], [-2.02, 4.67, 46.83], [-4.04, -2.33, 45.41], [-2.02, 4.67, 44.63], [-3.03, -0.58, 43.86], [-2.02, 4.67, 42.39], [-3.03, -0.58, 41.61], [-4.04, -2.33, 40.84], [-3.03, -0.58, 39.37], [-4.04, -2.33, 38.59], [-2.02, 4.67, 37.82], [-4.04, -2.33, 36.34], [-2.02, 4.67, 35.57], [-3.03, -0.58, 34.8], [-1.91, 4.67, 33.29], [-3.04, -0.59, 32.54], [-4.04, -2.33, 32.11], [-3.15, -0.76, 30.19], [-4.04, 4.67, 28.93], [-1.83, 4.75, 28.51], [-3.03, 2.92, 48.45], [-4.04, 1.17, 47.61], [-2.02, 1.17, 46.83], [-4.04, 1.17, 45.41], [-2.02, 1.17, 44.63], [-3.03, 2.92, 43.86], [-2.02, 1.17, 42.39], [-3.03, 2.92, 41.61], [-4.04, 1.17, 40.84], [-3.03, 2.92, 39.37], [-4.04, 1.17, 38.59], [-2.02, 1.17, 37.82], [-4.04, 1.17, 36.34], [-2.02, 1.17, 35.57], [-3.03, 2.92, 34.8], [-2.02, 1.17, 33.39], [-3.04, 2.94, 32.53], [-3.9, 1.18, 31.69], [-3.12, 3.13, 30.2], [-4.05, 1.17, 29.61], [-2.02, 1.17, 28.93]], "largest_force_eV_per_A": 0.049}, "run_times": ["structure search with the learned potential PET-MAD and D3 (129 atoms): 296 s on 16 vCPUs (AMD EPYC).", "r²SCAN+rVV10 potentials and edges of a bulk crystal in our DFT code, 2 runs (3 to 5 atoms): 3 to 5 s each on 16 vCPUs (AMD EPYC).", "HSE06 band edges of a bulk crystal in our DFT code, 2 runs (3 to 5 atoms): 7 to 8 s each on 16 vCPUs (AMD EPYC, Intel Xeon).", "r²SCAN+rVV10 relaxation of a slab in our DFT code, 3 runs (45 to 129 atoms): 78 to 616 s each on 16 vCPUs (Intel Xeon).", "r²SCAN+rVV10 single point of a slab in our DFT code, 3 runs (45 to 129 atoms): 42 to 102 s each on 16 vCPUs (AMD EPYC, Intel Xeon)."]}